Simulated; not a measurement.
{"formula": "Y9Mg4Ru", "space_group": "P6_3/mmc", "property": "magnetic ground state among collinear orders", "method": {"name": "r²SCAN", "program": "dft", "known_error": "On metals with no moment on V to Ni or in an f shell in our tests, it told rightly whether a magnet has a net moment or is an antiferromagnet in 4 of 7, gave moments to 7 of 18 that have no magnetic order, and made weak magnets' moments several times too large. Its competing phases and elements may have used any of our builds. Put on one zero, their energies agreed within 0.13 meV per atom in nine of ten, but about one magnetic run in fifty ended in another state."}, "notes": ["The moments are spins alone, and a site's is that within a sphere whose radius is about 0.4 of its atom's shortest bond.", "A label such as Y1 counts that element's sites, in the structure's order."], "caution": "Some of these results are doubtful; see the notes after them.", "structure": {"cell": {"a": 9.694, "c": 9.823}, "sites": [["Y", "6h", 0.5419, 0.0838, 0.25], ["Y", "12k", 0.2101, 0.4202, 0.06], ["Mg", "2a", 0, 0, 0], ["Mg", "6h", 0.8929, 0.7858, 0.25], ["Ru", "2c", "1/3", "2/3", 0.25]], "relaxed_in": "r²SCAN", "starting_structure": "a guess, made by putting other elements into another crystal's structure, and relaxing or resizing it with learned potentials"}, "values": {"magnetic_order": "ferromagnetic", "kind_of_order_is_decided_in_this_method": false, "net_moment_μB_per_formula_unit": 1.21, "magnetisation_T": 0.035, "site_moments_μB": {"Y1": 0.04, "Y2": 0.04}, "spin_polarisation_at_fermi_level_percent": -5, "list_of_orders": [{"order": "parallel spins", "energy_meV_per_magnetic_atom": -1.5}, {"order": "no moments", "energy_meV_per_magnetic_atom": 0}]}, "ground_state": {"method": "r²SCAN", "program": "dft", "energy_above_hull_meV_per_atom": 0}, "notes_on_the_results": {"notes": ["By their coarse meshes of k-points, the list's energies can be several meV off.", "The polarisation is averaged over about 0.1 eV, and is negative since it favours the minority spin.", "The magnetic order is undecided, since the lowest states are too close to rank with confidence. One of them has no moments, and the values are for another. DFT often gives a metal weak moments that the real one lacks, so this one's may not be real.", "No state is clearly lower than this one, of those found from 11 collinear starts. The list's distances and energies, per Y or Ru atom, are from rougher runs with fewer k-points, on the structure relaxed from parallel spins. With the full k-points, and relaxed only where that promised a gain, the best other state lies 1.4 meV per Y or Ru atom higher. One rougher run, whose opposed spins are slight within the atomic spheres, ended 0.9 meV per Y or Ru atom above parallel spins, and isn't counted among the other states."]}}